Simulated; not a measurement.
{"subject": "Segregation of H to the Σ3 (112)[1-10] symmetric tilt boundary of Ir (fcc)", "series": ["Guests at the Σ3 (112)[1-10] symmetric tilt boundary of Ir (fcc), in which the guest changes", "H at the grain boundaries of Ir (fcc), in which the boundary changes", "H at the Σ3 (112)[1-10] symmetric tilt boundary of fcc metals, in which the host changes"], "method": "Plane-wave PAW r²SCAN, at a cutoff of 570 eV, with no spin–orbit coupling, zero-point energy or entropy. The periodic cell has 128 sites and one guest for every 0.72 nm² of the boundary, 8.6 Å from its images. Its size is fixed, and its second boundary, whose atoms are held, is 12.8 Å away. The learned potential PET-MAD proposed forms at the boundary from 53 starts. r²SCAN relaxed 8 of those forms, mostly the likeliest to be lowest. The perfect crystal, in a cell of 108 sites, was searched likewise. The starts had the guest both on sites and in holes, and an atom that it replaces goes to the perfect crystal. A guest beside a vacancy wasn't tried, and a large one may lie lower there. Relaxations ran to 0.015 eV/Å, looser than the program's default, on 5 k-points with a Gaussian smearing of 0.25 eV. Each energy is a single point on 31 k-points, at a smearing of 0.15 eV, with a search for lower electronic states, extrapolated to no smearing. In those the program solves a few k-points and interpolates to the rest, which isn't its default, and the search's trials take a coarser mesh. The other cells' meshes are about as dense. The other methods are such single points on r²SCAN's lowest structures, scaled to their own volume of Ir: PBEsol (480 eV, lengths × 0.9959) and RPBE (480 eV, lengths × 1.011). Neighbours are an element's atoms up to 1.25 times as far as its nearest. A segregation energy is a form's energy less that of the guest's lowest form in the perfect crystal, so a negative one means that the boundary binds it. Whether the guest would dissolve or precipitate isn't tested.", "known_errors": "In our tests on 14 cases in metals, twice the area moved the lowest segregation energy by 0.04 eV on average (6% of the mean size, and at most 0.20 eV), and the change in the work of separation by 0.05 eV on average (5% of the mean size, and at most 0.39 eV). Harder searches on other potentials found a form over 0.05 eV lower, in the bulk or at the boundary, in none of 40 random cases, and on the faces in 1 of 40.", "lab_check": "This sort missed its lab check, of segregation energies in metals. Differences between guests' enthalpies in one metal were off by 0.43 eV, or 139% of their measured size. The median of three of our higher-energy boundaries stood for a polycrystal. Ours is the lowest site's energy at 0 K, while a measurement is made hot, and averages over many sites.", "clean_boundary": {"method": "r²SCAN", "crystal": "fcc", "sigma": 3, "disorientation_deg": 60.0, "energy_J_m2": 0.97, "excess_volume_A": 0.23, "work_of_separation_J_m2": 4.98, "roomiest_hole_radius_A": 2.07, "roomiest_hole_radius_in_the_bulk_A": 1.92, "repeat_in_coincidence_cells": 1, "found_by": "A search of 2,336 trials on interatomic potentials, ranked by the learned PET-MAD, varied the grains' slide, the boundary's number of atoms and its repeat, at the crystal's composition. r²SCAN relaxed the lowest candidates, and this is the lowest of those that ended soundly, or the simplest that ties with it."}, "in_the_perfect_crystal": [{"form": "interstitial", "r²SCAN": {"nearest_site_of_the_clean_cell_A": 1.92, "guest_to_neighbours_A": {"Ir": [1.96, 1.96, 1.97, 1.97, 1.97, 1.97]}, "guest_Voronoi_volume_A3": 7.6, "largest_move_of_the_host_A": 0.05, "guest_Bader_charge_e": -0.02}}, {"form": "interstitial", "r²SCAN": {"nearest_site_of_the_clean_cell_A": 1.66, "guest_to_neighbours_A": {"Ir": [1.77, 1.77, 1.77, 1.77]}, "guest_Voronoi_volume_A3": 8.7, "largest_move_of_the_host_A": 0.1, "guest_Bader_charge_e": -0.19, "above_the_lowest_eV": 0.16}}], "at_the_boundary": [{"form": "interstitial, 0.4 Å from the plane", "such_places_per_nm2": 11.05, "r²SCAN": {"nearest_site_of_the_clean_cell_A": 1.69, "guest_to_neighbours_A": {"Ir": [1.76, 1.84, 1.89]}, "guest_Voronoi_volume_A3": 10.2, "largest_move_of_the_host_A": 0.07, "guest_Bader_charge_e": -0.08, "segregation_energy_eV": -0.71}}, {"form": "interstitial, 1.0 Å from the plane", "such_places_per_nm2": 11.05, "r²SCAN": {"nearest_site_of_the_clean_cell_A": 1.71, "guest_to_neighbours_A": {"Ir": [1.73, 1.73]}, "guest_Voronoi_volume_A3": 9.4, "largest_move_of_the_host_A": 0.04, "guest_Bader_charge_e": -0.01, "segregation_energy_eV": -0.62}}, {"form": "interstitial, on the plane", "such_places_per_nm2": 11.05, "r²SCAN": {"nearest_site_of_the_clean_cell_A": 1.73, "guest_to_neighbours_A": {"Ir": [1.79, 1.84, 1.84]}, "guest_Voronoi_volume_A3": 9.4, "largest_move_of_the_host_A": 0.06, "guest_Bader_charge_e": -0.02, "segregation_energy_eV": -0.51}}, {"form": "interstitial, 2.6 Å from the plane", "such_places_per_nm2": 11.05, "r²SCAN": {"nearest_site_of_the_clean_cell_A": 1.71, "guest_to_neighbours_A": {"Ir": [1.8, 1.8, 1.9, 2.03, 2.24, 2.24]}, "guest_Voronoi_volume_A3": 7.9, "largest_move_of_the_host_A": 0.08, "guest_Bader_charge_e": -0.04, "segregation_energy_eV": -0.13}}, {"form": "interstitial, 4.3 Å from the plane", "such_places_per_nm2": 11.05, "r²SCAN": {"nearest_site_of_the_clean_cell_A": 1.83, "guest_to_neighbours_A": {"Ir": [1.89, 1.96, 1.96, 1.96, 1.96, 2.09]}, "guest_Voronoi_volume_A3": 7.6, "largest_move_of_the_host_A": 0.06, "guest_Bader_charge_e": -0.02, "segregation_energy_eV": -0.03}}, {"form": "interstitial, 3.7 Å from the plane", "such_places_per_nm2": 11.05, "r²SCAN": {"nearest_site_of_the_clean_cell_A": 1.85, "guest_to_neighbours_A": {"Ir": [1.9, 1.9, 1.93, 2.02, 2.02, 2.08]}, "guest_Voronoi_volume_A3": 7.7, "largest_move_of_the_host_A": 0.07, "guest_Bader_charge_e": -0.04, "segregation_energy_eV": -0.02}}], "lowest_form": {"segregation_energy_eV": {"r²SCAN": -0.71, "PBEsol": -0.63, "RPBE": -0.62}, "agreement": "The methods agree on the sign. In r²SCAN, PBEsol and RPBE the boundary binds the guest. They span 0.09 eV, or 13% of the largest."}, "cohesion": {"method": "The cell is parted at the weakest cut that was found for the clean boundary (others may be as weak) by 13 Å of vacuum, with a dipole correction, and relaxed. The change in the work of separation is the guest's energy on the faces less that in its lowest form at the boundary (Rice and Wang's measure), so a positive one strengthens it and a negative one embrittles it. This is ideal brittle parting, with no plasticity, and it matters only as far as the guest gathers there. r²SCAN relaxed 3 of the potential's forms on the faces.", "lab_check": "This sort passed its lab check, of the sign of a guest's effect on cohesion in metals. Most of those measurements are loose, and the size of the change is unchecked.", "with_the_guest_in_its_lowest_form_on_or_just_under_either_face": {"form": "added, 1.1 Å beyond the outermost plane of a face", "r²SCAN": {"guest_to_neighbours_A": {"Ir": [1.79, 1.79]}, "largest_move_of_the_host_A": 0.03, "guest_Bader_charge_e": -0.18, "change_in_work_function_eV": 0.09, "segregation_energy_eV": -1.91}, "change_in_work_of_separation_eV_per_guest": {"r²SCAN": -1.2, "PBEsol": -1.13, "RPBE": -1.12}, "at_this_coverage": {"r²SCAN": {"J_m2": -0.27, "percent_of_the_clean_work": -5.3}}, "agreement": "The methods agree on the sign. In r²SCAN, PBEsol and RPBE it lowers the work of separation of the boundary. They span 0.08 eV, or 7% of the largest."}, "with_the_guest_left_where_that_cut_finds_it": {"form": "added, 0.4 Å beyond the outermost plane of a face", "r²SCAN": {"guest_to_neighbours_A": {"Ir": [1.77, 1.79]}, "largest_move_of_the_host_A": 0.05, "guest_Bader_charge_e": -0.13, "change_in_work_function_eV": -0.01, "segregation_energy_eV": -1.72}, "change_in_work_of_separation_eV_per_guest": {"r²SCAN": -1.02, "PBEsol": -0.94, "RPBE": -0.93}, "at_this_coverage": {"r²SCAN": {"J_m2": -0.23, "percent_of_the_clean_work": -4.5}}, "agreement": "The methods agree on the sign. In r²SCAN, PBEsol and RPBE it lowers the work of this parting, which isn't the easiest. They span 0.09 eV, or 9% of the largest."}}, "structure": {"about": "The lowest form at the boundary, relaxed in r²SCAN, in Å, from the guest outwards. The boundary is normal to z.", "cell": [[5.438, 6.66, 0.0], [-5.438, 6.66, 0.0], [0.0, 0.0, 25.569]], "atoms": "H 0.00 0.00 0.00; Ir 0.23 -0.52 1.67; Ir 0.23 1.82 0.12; Ir 0.24 -1.60 -0.97; Ir -1.14 0.62 -1.82; Ir 1.61 0.62 -1.81; Ir -2.49 -0.48 1.61; Ir -2.49 1.77 0.13; Ir -2.49 -1.56 -0.96; Ir -1.14 -2.73 0.96; Ir -1.13 1.73 2.44; Ir 1.60 -2.73 0.96; Ir 1.60 1.73 2.44; Ir 2.95 -0.48 1.60; Ir 2.95 1.77 0.13; Ir 2.95 -1.56 -0.96; Ir 0.23 2.85 -2.43; Ir -1.13 -1.62 -3.27; Ir 1.59 -1.62 -3.27; Ir 0.23 0.61 -4.12; Ir -1.13 -0.50 4.00; Ir -1.13 3.95 0.97; Ir 0.23 -2.71 3.29; Ir -3.85 0.61 -1.79; Ir 1.60 -0.50 4.01; Ir 1.60 3.95 0.97; Ir -2.49 2.84 -2.42; Ir 0.23 -3.82 -2.44; Ir 4.31 0.61 -1.79; Ir 2.95 2.84 -2.42; Ir -2.48 0.61 -4.12; Ir -3.85 1.71 2.43; Ir 0.23 -4.89 0.13; Ir -2.49 -2.71 3.29; Ir 2.95 0.61 -4.12; Ir 0.23 1.72 4.81; Ir 0.23 3.95 3.29; Ir 2.95 -2.71 3.29; Ir 0.23 5.10 -0.95; Ir -3.85 -1.62 -3.26; Ir -3.84 -0.50 3.99; Ir -1.13 -4.95 2.43; Ir -2.48 1.71 4.81; Ir -1.12 2.83 -4.81; Ir 1.59 2.83 -4.81; Ir 0.23 -1.62 -5.63; Ir 2.95 1.71 4.81; Ir 4.31 -0.50 3.99; Ir -1.13 5.04 -3.26; Ir -1.13 -3.83 -4.81; Ir 1.59 -3.83 -4.81; Ir -1.12 -2.74 5.63; Ir 0.24 -0.50 6.34; Ir -2.49 -1.62 -5.63; Ir 0.23 6.18 1.60; Ir 1.59 -2.74 5.63; Ir 2.95 -1.62 -5.63; Ir -1.13 0.59 -6.45; Ir 1.59 0.59 -6.45; Ir -2.49 -0.50 6.35; Ir 0.23 -4.95 4.81; Ir -1.12 3.92 5.63; Ir 2.96 -0.50 6.35; Ir 1.59 3.92 5.63; Ir 0.23 -6.05 -4.12; Ir -1.13 1.71 7.16; Ir -3.84 0.59 -6.45; Ir 1.59 1.71 7.16; Ir 0.23 5.04 -5.63; Ir 0.23 2.83 -7.16; Ir 4.31 0.59 -6.45; Ir -2.48 2.83 -7.17; Ir 0.23 -3.83 -7.16; Ir -1.12 -1.62 -7.98; Ir 2.95 2.83 -7.17; Ir 1.59 -1.62 -7.98; Ir -3.84 1.71 7.16; Ir 0.24 -2.74 7.98; Ir -1.12 -0.52 8.68; Ir -1.12 -4.95 7.16; Ir -2.48 -2.74 7.98; Ir 0.24 0.59 -8.80; Ir 1.59 -0.52 8.68; Ir 0.24 6.16 6.34; Ir 0.24 3.92 7.98; Ir 2.95 -2.74 7.98; Ir -3.84 -1.62 -7.98; Ir -2.48 0.59 -8.81; Ir 2.95 0.59 -8.81; Ir -3.84 -0.52 8.68; Ir -1.12 5.04 -7.98; Ir 0.24 1.71 9.53; Ir 4.31 -0.52 8.68; Ir -1.12 2.81 -9.50; Ir -2.48 1.71 9.53; Ir 1.59 2.81 -9.50; Ir 2.96 1.71 9.53; Ir -1.12 -3.85 -9.50; Ir 1.59 -3.85 -9.50; Ir 0.24 -1.62 -10.36; Ir 0.24 -6.07 -8.81; Ir 0.24 -4.95 9.54; Ir -2.48 -1.62 -10.36; Ir -1.12 -2.75 10.37; Ir 1.59 -2.75 10.37; Ir 2.96 -1.62 -10.36; Ir 0.24 -0.52 11.00; Ir -1.12 3.91 10.37; Ir 1.60 3.91 10.37; Ir -1.12 0.57 -11.19; Ir -2.48 -0.52 11.00; Ir 1.60 0.57 -11.19; Ir 2.96 -0.52 11.00; Ir 0.24 5.04 -10.36; Ir -3.84 0.57 -11.19; Ir -1.12 1.65 11.83; Ir 4.31 0.57 -11.19; Ir 1.60 1.65 11.83; Ir 0.24 2.81 -11.82; Ir -2.48 2.81 -11.82; Ir 0.24 -3.85 -11.82; Ir 2.96 2.81 -11.82; Ir -3.84 1.65 11.83; Ir 0.24 6.14 11.00; Ir -1.12 -1.68 -12.65; Ir 1.60 -1.68 -12.65; Ir -1.12 -5.01 11.83; Ir -3.84 -1.68 -12.65; Ir -1.12 4.98 -12.65"}, "run_times": ["relaxations with the learned potential PET-MAD, which propose the guest's sites, 3 runs (108 to 128 atoms): 157 to 320 s each on 16 vCPUs (AMD EPYC).", "r²SCAN relaxation, 4 runs (108 to 109 atoms): 135 to 342 s each on 8 vCPUs (AMD EPYC).", "r²SCAN single point, with a search for lower electronic states, in the DFT code, 7 runs (108 to 129 atoms): 302 to 2,123 s each on 16 vCPUs (AMD EPYC).", "r²SCAN single point, with a search for lower electronic states, in the DFT code, 2 runs (109 atoms): 42 to 46 s each on one H100.", "PBEsol stresses of the perfect crystal, for its lattice, in the DFT code (1 atoms): 5 s on 16 vCPUs (AMD EPYC).", "PBEsol single point, with a search for lower electronic states, in the DFT code, 7 runs (108 to 129 atoms): 21 to 33 s each on one H200.", "RPBE stresses of the perfect crystal, for its lattice, in the DFT code (1 atoms): 5 s on 16 vCPUs (AMD EPYC).", "RPBE single point, with a search for lower electronic states, in the DFT code (109 atoms): 26 s on one H100.", "RPBE single point, with a search for lower electronic states, in the DFT code, 6 runs (108 to 129 atoms): 22 to 38 s each on one H200.", "r²SCAN relaxation, 6 runs (128 to 129 atoms): 15 to 17 s each on one H200.", "r²SCAN relaxation, 9 runs (128 to 129 atoms): 267 to 455 s each on 16 vCPUs (AMD EPYC).", "r²SCAN single point, with a search for lower electronic states, in the DFT code, 4 runs (128 to 129 atoms): 47 to 78 s each on one H200."]}